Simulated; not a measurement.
{"formula": "Fr2Cl13", "space_group": "P-1", "property": "Bader charges", "method": {"name": "r²SCAN+rVV10, with Bader's analysis of the density", "program": "our DFT code", "known_error": "In our tests on over 100 crystals, our DFT code's and VASP's mean charges of an element differed by 0.01 e in the median, and by about 0.3 e at most, in perchlorates, where our DFT code's match a calculation with all the electrons."}, "notes": ["Sites are numbered by element in the order of the structure's list, and are given only where an element's atoms differ by 0.05 e or more.", "A Bader charge is not an oxidation state: in a salt it's usually smaller, and in an alloy it also counts how the atoms share the space.", "Our own script averages the atoms' charges, and gives any maximum of the density on a bond between two like atoms of a non-metal or metalloid to those atoms.", "Electrons between the atoms, as in an electride, count as an atom's unless the density has a maximum there.", "The values leave out spin–orbit coupling.", "The remaining notes are on the crystal's structure and ground state.", "Nearly all the compounds of Fr from which the hull is built are copies of like elements' compounds, so a missing competing phase is likelier than usual.", "DFT overbinds the Cl₃⁻ ion. In our test of the free ion, Cl⁻ and Cl₂ bind by 1.07 eV in CCSD(T), but by 1.50 in r²SCAN and 1.29 in HSE06. So a crystal that holds it can seem more stable than it is, by about that difference for each ion. In our tests on three salts of Br₃⁻ and I₃⁻, which are measured from the solid halogens, r²SCAN and HSE06 differed by under 0.1 eV, against 0.6 to 0.7 for those of F₃⁻."], "caution": "The crystal's structure or ground state is in some doubt; see the notes after the results.", "values": {"mean_charges_e": {"Fr": 0.91, "Cl": -0.14}, "charges_of_unlike_sites_e": {"Cl1": -0.04, "Cl2": -0.21, "Cl3": -0.29, "Cl4": -0.11, "Cl5": -0.05, "Cl6": -0.11, "Cl7": -0.12}, "mean_basin_volumes_Å3": {"Fr": 42.2, "Cl": 29.1}}, "structure": {"cell": {"a": 6.957, "b": 7.146, "c": 10.493, "alpha": 103.92, "beta": 106.45, "gamma": 92.16}, "sites": [["Fr", "2i", 0.3089, 0.0944, 0.7733], ["Cl", "1a", 0, 0, 0], ["Cl", "2i", 0.0744, 0.2628, 0.4871], ["Cl", "2i", 0.1159, 0.7536, 0.0964], ["Cl", "2i", 0.2448, 0.7292, 0.4694], ["Cl", "2i", 0.3213, 0.6493, 0.9151], ["Cl", "2i", 0.507, 0.6022, 0.7893], ["Cl", "2i", 0.4137, 0.2323, 0.4816]], "relaxed_in": "r²SCAN+rVV10", "starting_structure": "a guess, made by putting other elements into another crystal's structure, with its cell estimated from like compounds, by learned potentials and a fit to DFT's volumes"}, "ground_state": {"method": "r²SCAN+rVV10", "program": "our DFT code", "energy_above_hull_meV_per_atom": 86, "magnetic_order": "none"}, "notes_on_the_results": {"notes": ["The basins leave out 4% of the cell, where the density is under 0.001 electrons per bohr³.", "The remaining notes are on the crystal's structure and ground state.", "The crystal's relaxation moved far from the starting structure.", "Started from a learned potential's guess instead, DFT relaxes the crystal into another form, with space group P-1 and 30.92 Å³ per atom, which is 16 meV per atom lower, and which the energy above the hull doesn't count.", "In our runs, under 1% of the halogen-rich crystals that began from a measured structure were metals without moments. So the real crystal may distort, split its valences or take moments, and have a gap, though HSE06 seldom opened one in such a metal's own structure."]}, "run_times": {"this_property": ["Our DFT code, r²SCAN+rVV10 single point with Bader charges (15 atoms, 245 k-points): 86 s on 16 vCPUs (Intel Xeon)."]}}